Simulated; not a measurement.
{"formula": "CaBi2B4O10", "space_group": "P-1", "property": "effective masses", "method": {"name": "r²SCAN without spin–orbit coupling or phonons, as the bare bands' conductivity masses, averaged over each edge's carriers at 300 K", "program": "The DFT code and BoltzTraP2 26.3.1"}, "notes": ["A carrier's mass is the harmonic mean over directions.", "The distance to the next band is the least at one k-point, among the states within 0.1 eV of the edge.", "Spin–orbit coupling on its heavy atoms can change the masses markedly.", "Coordinates of k are in the reciprocal axes of the conventional cell.", "The remaining notes are on the crystal's structure and ground state.", "With spin–orbit coupling a gap in r²SCAN is usually too narrow, so it needn't be nearer the real one than the gap without."], "caution": "Some of these results are doubtful; see the notes after them.", "structure": {"cell": {"a": 6.651, "b": 6.867, "c": 9.566, "alpha": 93.68, "beta": 108.69, "gamma": 100.78}, "sites": [["Ca", "2i", 0.0331, 0.3754, 0.1727], ["Bi", "2i", 0.2613, 0.8694, 0.3286], ["Bi", "2i", 0.3059, 0.4689, 0.6002], ["B", "2i", 0.1473, 0.8826, 0.6331], ["B", "2i", 0.204, 0.1786, 0.8309], ["B", "2i", 0.3891, 0.6998, 0.0627], ["B", "2i", 0.4063, 0.2561, 0.1055], ["O", "2i", 0.0652, 0.3056, 0.7518], ["O", "2i", 0.0728, 0.6775, 0.6074], ["O", "2i", 0.1112, 0.9684, 0.7577], ["O", "2i", 0.1967, 0.6522, 0.0814], ["O", "2i", 0.2181, 0.1856, 0.989], ["O", "2i", 0.2453, 0.988, 0.5479], ["O", "2i", 0.3524, 0.6112, 0.4114], ["O", "2i", 0.3945, 0.6946, 0.918], ["O", "2i", 0.4044, 0.2911, 0.2456], ["O", "2i", 0.4214, 0.2443, 0.8199]], "relaxed_in": "r²SCAN", "starting_structure": "a guess, made by putting other elements into another crystal's structure, and relaxing or resizing it with learned potentials"}, "values": {"electron_mass_mₑ": 3.8, "electron_masses_by_direction_mₑ": {"at 26° from [11−1]": 2.4, "at 10° from [111]": 4.4, "at 26° from [1−10]": 7.1}, "electron_density_of_states_mass_mₑ": 4.8, "effective_density_of_conduction_states_at_300_K_per_cm3": 2.7e+20, "conduction_bottom_at": "near k = (0.36, 0.17, −0.12)", "distance_to_the_next_conduction_band_eV": 0.24, "hole_mass_mₑ": 3.7, "hole_masses_by_direction_mₑ": {"at 14° from [11−1]": 2.2, "at 17° from the normal to the bc plane": 4.7, "at 21° from b": 7.8}, "hole_density_of_states_mass_mₑ": 7.0, "effective_density_of_valence_states_at_300_K_per_cm3": 4.7e+20, "valence_top_at": "Γ", "distance_to_the_next_valence_band_eV": 0.17}, "ground_state": {"method": "r²SCAN", "program": "dft", "energy_above_hull_meV_per_atom": 0, "magnetic_order": "none"}, "notes_on_the_results": {"notes": ["HSE06 puts the valence top near k = (0.34, 0.37, −0.09), so the holes' masses may differ from these.", "The remaining notes are on the crystal's structure and ground state.", "Without spin–orbit coupling, a wide gap in r²SCAN of an oxide of Bi is typically within about 10% of the measured edge of absorption."], "on_the_method": {"known_error": "We have no test on bands as narrow as its electrons' and holes', whose masses depend strongly on the functional, and whose real carriers often hop as small polarons."}}, "run_times": {"this_property": ["r²SCAN single point with band energies, 6 runs (34 atoms, 24 k-points): from 10 s (bands at 1 k-point) to 44 s (bands at 320 k-points) on 16 vCPUs (AMD EPYC), summing to 3.0 min.", "BoltzTraP2, band interpolation and Boltzmann transport (34 atoms, 5 bands, 615 irreducible k-points): 10 s on 4 vCPUs (AMD EPYC).", "Together these used 48 vCPU-minutes."]}}